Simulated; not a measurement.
{"title": "Diffusion of Ni through C49 TiSi₂, as an interstitial", "series": ["Guests in C49 TiSi₂, between the sites", "Ni in silicides, between the sites"], "method": "Plane-wave PAW DFT in our DFT code, in a neutral periodic cell of the ideal crystal, of fixed size, at 0 K, with no zero-point energy or spin–orbit coupling. The learned potentials PET-MAD-S 1.6 and PET-OMat-S 1.0 proposed starting structures, and give none of the values. r²SCAN relaxed them with quicker settings: a 2×2×2 k-mesh, a smearing of 0.2 eV, coarser grids, larger cores for a host's late metals, and plane waves that fade out around 390 eV. r²SCAN's energies are single points at those structures, on a 5×5×5 mesh (interpolated from a coarser one) with that cutoff at 510 eV and a search for lower electronic and magnetic states, and are extrapolated from a smearing of 0.1 eV to none. PBEsol, RPBE and optB86b-vdW gave single points on the coarse mesh, with spin only where r²SCAN has moments and with those structures stretched to each one's own lattice, and take r²SCAN's correction for the mesh.", "search": "As the barrier was high, each potential led a search of its own. In the one that is kept, the potential found 12 forms and tried 64 paths between them. Over both, r²SCAN made 33 relaxations, screened the saddles that could matter by single points, and made 31 climbing-image elastic bands, from bent starts. No saddle's vibrations were calculated. The search lets the guest push out a host atom that stays near, but adds no other defect to the ideal crystal. This is diffusion through the perfect lattice, while in a real film grain boundaries are often much faster.", "definitions": "The migration barrier is the highest saddle of the lowest path found on which the guest can travel without end, over the defect's lowest form. The highest saddle over the guest's own element is the solution energy plus the barrier. The guest comes from face-centred cubic Ni, whose atoms' moments, in μB, are 0.7 in r²SCAN, 0.6 in PBEsol, 0.7 in RPBE and 0.6 in optB86b-vdW. A relaxation volume is by how much the defect would swell the crystal at a fixed shape (which the bulk modulus also assumes), and directions are on the conventional cell's three axes.", "known_errors": "Interstitials' barriers in compounds haven't been checked against measurements. In tests, a final mesh 1.6 times as dense moved 9 barriers by 0.01 eV on average (0.4% of their size, and 0.03 eV at most), and 21 vacancies' formation energies by 0.03 eV on average (1.4% of their size, and 0.13 eV at most). Cells of twice the size moved 14 barriers by 0.09 eV on average (3.0% of their size, and 0.39 eV at most), and 12 vacancies' formation energies by 0.07 eV on average (2.3% of their size, and 0.29 eV at most). VASP in our DFT code's place moved 7 barriers by 0.01 eV on average (0.3% of their size, and 0.02 eV at most), and 4 vacancies' formation energies by 0.01 eV on average (0.3% of their size, and 0.02 eV at most). The search can miss a lower path or form. Of 53 routes that a test searched again, twice as hard and with other potentials, 4 ended with a saddle or a resting form over 0.1 eV lower, and 2 with one that much higher, by up to 23% of the barrier. ", "host": {"name": "C49 TiSi₂", "structure": "ZrSi₂ type (C49)", "space_group": "Cmcm (63)", "r²SCAN lattice constants, Å": [3.527, 13.514, 3.565], "r²SCAN bulk modulus, GPa": 139, "supercell": "120 sites, at least 13.2 Å from their images", "formation energy, eV per atom": {"r²SCAN": -0.55, "PBEsol": -0.67, "RPBE": -0.52, "optB86b-vdW": -0.57}, "r²SCAN mean Bader charges, e": {"Ti": 1.25, "Si": -0.62}, "r²SCAN chemical potentials, in eV from the pure elements'": {"Ti-rich (where Si vacancies cost nothing)": {"Ti": -0.25, "Si": -0.7}, "Si-rich": {"Ti": -1.66, "Si": 0.0}}}, "values": {"migration barrier, eV": {"r²SCAN": 3.33, "PBEsol": 3.28, "RPBE": 3.03, "optB86b-vdW": 3.15}, "solution energy, eV": {"r²SCAN": -0.09, "PBEsol": 0.02, "RPBE": 0.0, "optB86b-vdW": 0.03}, "highest saddle over the guest's own element, eV": {"r²SCAN": 3.25, "PBEsol": 3.3, "RPBE": 3.03, "optB86b-vdW": 3.18}, "directions": "That barrier is for travel within the (0 1 0) plane or any equivalent.", "migration barrier in all three dimensions (an upper bound), eV": {"r²SCAN": 3.71, "PBEsol": 3.68, "RPBE": 3.39, "optB86b-vdW": 3.35}, "agreement": "r²SCAN, PBEsol, RPBE and optB86b-vdW put the migration barrier from 3.03 to 3.33 eV, a spread of 9% of r²SCAN's value."}, "rates": {"about": "Each is log₁₀ of a rate in s⁻¹, as ν exp(−E/kT) with that functional's energy. ν is 7.4 THz, the frequency in a sine-shaped well of the limiting hop's r²SCAN height, length and mass. That leaves out the entropy and the number of equivalent hops, which can add two or more decades, and an error of 0.1 eV is 0.75 decades at 400 °C.", "one interstitial's passages over the highest saddle": {"100 °C": {"r²SCAN": -32.1, "PBEsol": -31.5, "RPBE": -28.1, "optB86b-vdW": -29.6}, "400 °C": {"r²SCAN": -12.1, "PBEsol": -11.7, "RPBE": -9.8, "optB86b-vdW": -10.7}, "800 °C": {"r²SCAN": -2.8, "PBEsol": -2.6, "RPBE": -1.4, "optB86b-vdW": -1.9}}}, "the lowest form, in r²SCAN": {"form": "The guest lies off the sites, 1.84 Å from the nearest.", "guest's nearest atoms' distances, Å": {"Si": [2.12, 2.14, 2.14, 2.16, 2.16]}, "guest's Bader charge, e": -1.84, "guest's Bader volume, Å³": 14.5, "guest's moment, μB": 0.0, "relaxation volume, Å³": 13.8, "atoms around the guest (x y z from it, Å)": "Si 0.00 2.12 0.00; Si 1.99 -0.80 0.00; Si -1.99 -0.80 0.00; Si 0.00 -0.81 -2.00; Si 0.00 -0.81 2.00; Ti 0.00 -2.77 0.00; Ti 1.77 1.24 -1.80; Ti 1.77 1.24 1.80; Ti -1.77 1.24 -1.80; Ti -1.77 1.24 1.80"}, "the highest saddle, in r²SCAN": {"on a hop in which": "an atom of Si moves 1.86 Å and the guest moves 1.83 Å", "guest's nearest atoms' distances, Å": {"Si": [2.11, 2.16, 2.27, 2.35], "Ti": [2.48, 2.62]}, "guest's moment, μB": 0.0, "relaxation volume, Å³": 17.9, "atoms around the guest (x y z from it, Å)": "Si 0.86 -1.24 -1.48; Si -1.03 -0.60 1.81; Si -0.93 2.06 -0.13; Si -1.22 -0.43 -1.96; Ti 0.79 1.54 1.78; Ti 0.82 1.48 -2.01; Ti -1.00 -2.56 -0.15; Si -2.76 -0.51 -0.08; Si 2.41 -0.52 1.56; Si 2.49 2.00 -0.11; Si 2.86 -0.45 -1.96"}, "path": {"about": "Energies here are r²SCAN's with the quicker settings, over form A, which is the lowest with the final ones. These hops can be repeated without end, and each round advances the guest by 3.53 Å along [1 0 0] on average.", "forms": {"A": {"energy, eV": 0.0, "form": "The guest lies off the sites, 1.84 Å from the nearest."}, "B": {"energy, eV": 2.74, "form": "The guest is on a site of Si, 0.26 Å from its centre. An atom of Si lies off the sites, 2.13 Å from the guest."}}, "hops": [{"from": "A", "to": "B", "in which": "an atom of Si moves 1.86 Å and the guest moves 1.83 Å", "top, eV": 3.32}, {"from": "B", "to": "A", "in which": "an atom of Si moves 1.86 Å and the guest moves 1.83 Å", "top, eV": 3.32}]}, "run_times": ["r²SCAN relaxation of the perfect supercell, in our DFT code (120 atoms): 64 s on 16 vCPUs (AMD EPYC).", "r²SCAN single points at the full cutoff, on the fine mesh with a search for lower electronic states, and on the coarse mesh, in our DFT code, 7 runs (120 to 121 atoms): 31 to 45 s each on one H100.", "single points in PBEsol, RPBE, optB86b-vdW, in our DFT code, 2 runs (120 to 121 atoms): 10 to 54 s each on one H100.", "relaxations of a reference crystal or molecule in each functional, in our DFT code, 8 runs (1 to 8 atoms): 6 to 86 s each on 8 vCPUs (AMD EPYC).", "a search for forms and paths with the learned potential PET-OMat-S 1.0, which only proposes structures (121 atoms): 734 s on 8 vCPUs (Intel Xeon).", "a stretch of the search for the lowest path, which is many r²SCAN relaxations and elastic bands, in our DFT code, 2 runs (121 atoms): 274 to 347 s each on one H100.", "a search for forms and paths with the learned potential PET-MAD-S 1.6, which only proposes structures (121 atoms): 1,945 s on 8 vCPUs (AMD EPYC)."]}